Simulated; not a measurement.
{"property": "nucleation of a metal on a surface: a small cluster, flat against heaped", "metal": "Ag", "atoms": 3, "substrate": "Si(111), with one CH₃ on each top Si atom", "series": ["Ag clusters on Si(111), with one CH₃ on each top Si atom, by the number of atoms", "Clusters of 3 atoms on Si(111), with one CH₃ on each top Si atom, by the metal", "Clusters of 3 Ag atoms, by the substrate"], "slab": "The slab was cut from the bulk crystal, with 3 bilayers and an H-capped back. The lowest bilayer and its H are held. Its cell has 99 atoms. A cluster on top may be only metastable, and bindings can't be compared between metals here.", "method": "Plane-wave PAW DFT, with a dipole correction, a 2×2 k-mesh and 0.03 eV of Gaussian smearing, from which the energies are extrapolated to none. r²SCAN+rVV10 (cutoff 510 eV) chose the structures. PBEsol (510 eV) and rev-vdW-DF2 (510 eV) relaxed those again wherever they give a value, with no wider search. All are on r²SCAN+rVV10's lattice. In the DFT code each final energy had a search for lower electronic states with collinear spins, which doesn't try every magnetic order. There is no spin–orbit, zero-point or thermal term, and no vibrations were calculated. The free atom is in each method's lowest state, which needn't be the real atom's.", "search": "The learned potentials PET-MAD-S v1.6.0 and PET-OMat-S v1.0.0 (with D3) and a third one relaxed 370 random, grown and altered starts, and any that split or came within 4.3 Å of its periodic image was dropped. r²SCAN+rVV10 at 450 eV on a 1×1 k-mesh shifted off Γ began to relax 16 of their low structures, and went on with 10, of which 2 had the full settings. A potential also chose some of the relaxations' steps, but every structure here ends on DFT's own forces (at most 0.06 eV/Å, or 0.08 in the other relaxed methods).", "definitions": "A cluster is heaped if an atom sits on top of others, or stands over 1.2 Å above one and clearly further from the slab, so an upright one counts. Any other is called flat, and can be tilted, puckered or even three-dimensional. Either may be a saddle. One under which a bond of the slab has parted counts apart, as reacted. Reactions, alloying and defects weren't searched for. But for their difference, the energies are of the lower of flat and heaped, and a positive binding is a gain.", "known_errors": "This method missed our own marks against measurements. In r²SCAN+rVV10, dimers' binding on metals had a median error of 47% (0.09 eV; always guessing the measured median gives 34%), too strong in 6 of 14, with the right sign in 10 of 11 changes over 0.1 eV. Lone atoms' binding, nearly all on metals, had a median error of 26% (0.53 eV; always guessing the measured median gives 15%), too strong in 21 of 26, with the right sign in 48 of 62 changes over 0.1 eV. Whether the flat cluster of six is the lower gave the observed wetting in 50 of 59 pairs, and wrongly said 'wets' in 9 and 'does not wet' in 0, while guessing that metals alone are wetted gets 50. No nitride, silica or passivated face was among these. A search of twice the effort from another seed, on 25 random pairs of this sort, ended over 0.1 eV lower for 8 of 129 structures and as much higher for 1 (by at most 1.2 eV, or 11% of that one's binding against free atoms). It found 6 forms that the first hadn't, and missed 3. With a denser mesh (and a metal one layer thicker) or a wider sheet, the binding per atom of 12 clusters of four against free atoms moved by at most 0.09 eV (2%). Heaped less flat moved by at most 0.11 eV (10% of its mean size), but for one case whose new search missed the lowest heap, by 2.0 eV.", "energies_eV": {"binding per atom, against lone adatoms": {"r²SCAN+rVV10": 0.93, "PBEsol": 1.03, "rev-vdW-DF2": 0.88}, "binding of the last atom, against a lone adatom": {"r²SCAN+rVV10": 1.04, "PBEsol": 1.1, "rev-vdW-DF2": 0.87}, "energy per atom over the bulk metal": {"r²SCAN+rVV10": 1.99, "PBEsol": 1.92, "rev-vdW-DF2": 1.73}, "binding per atom, against free atoms": {"r²SCAN+rVV10": 1.18, "PBEsol": 1.17, "rev-vdW-DF2": 1.04}}, "agreement_on_the_sign": {"binding per atom, against lone adatoms": "all 3 methods agree"}, "forms_not_found": {"flat": "Of the flat structures that r²SCAN+rVV10 followed, 7 became heaped."}, "structures_in_r²SCAN+rVV10": {"surface_cell_ang": [[11.53, 0.0], [-5.77, 9.99]], "heaped": {"shape": "planar", "raised_atoms": 2, "distances_between_neighbours_ang": [2.58, 2.64, 2.77], "each_atom's_nearest_in_the_slab_ang": ["H 3.44", "H 4.13", "H 2.23, H 2.30, H 2.54, C 2.58"], "heights_over_the_clean_slab's_highest_atom_but_H_ang": [3.67, 4.36, 2.23], "largest_move_of_a_slab_atom_but_H_ang": 0.05, "bader_charge_e": -0.02, "atoms'_Hirshfeld_moments_muB": [0.5, 0.3, 0.1], "moment_of_the_cell_muB": 1.0, "highest_filled_and_lowest_empty_level_on_the_mesh_from_the_vacuum_eV": [-3.75, -3.32], "binding_within_the_cluster_lifted_off_and_frozen_eV": 2.88, "binding_of_that_frozen_cluster_to_the_slab_eV": 0.65, "distance_to_its_periodic_image_ang": 9.0, "atoms_from_its_middle_ang": ["Ag 0.82 1.34 0.25", "Ag -1.12 -0.52 0.94", "Ag 0.30 -0.81 -1.19"], "nearest_slab_atoms_ang": ["H 0.10 -1.86 -3.15", "H 1.56 -0.75 -3.11", "H -0.11 0.89 -3.03", "C 1.15 -1.71 -3.46", "H 1.76 -2.53 -3.05", "H -2.28 -0.76 -3.02"]}}, "lone_adatom": {"binding_against_the_free_atom_eV": {"r²SCAN+rVV10": 0.25, "PBEsol": 0.14, "rev-vdW-DF2": 0.16}, "in_r²SCAN+rVV10": {"each_atom's_nearest_in_the_slab_ang": ["H 2.60, H 2.60, H 2.61"], "heights_over_the_clean_slab's_highest_atom_but_H_ang": [2.5], "largest_move_of_a_slab_atom_but_H_ang": 0.01, "bader_charge_e": 0.01, "atoms'_Hirshfeld_moments_muB": [0.8], "moment_of_the_cell_muB": 1.0, "highest_filled_and_lowest_empty_level_on_the_mesh_from_the_vacuum_eV": [-4.33, -3.39]}}, "free_atom's_unpaired_electrons": {"r²SCAN+rVV10": 1.0, "PBEsol": 1.0, "rev-vdW-DF2": 1.0, "HSE06+D3(BJ)": 1.0}, "bulk_metal_cohesive_energy_eV": {"r²SCAN+rVV10": 3.17, "PBEsol": 3.09, "rev-vdW-DF2": 2.77}, "clean_slab_in_r²SCAN+rVV10": {"band_edges_from_the_vacuum_on_a_3x3_mesh_through_Gamma_eV": [-3.96, -2.72]}, "other_runs": "Those of the lone adatom, the clean slab and the other references are in this pair's record of two atoms, and each smaller cluster's in its own.", "run_times": ["relaxations with a learned potential, and not DFT, 3 runs (102 atoms): 1 to 18 s each on one shared H100.", "search for a cluster's structures on the learned potential PET-MAD-S v1.6.0 (102 atoms): 524 s on 8 vCPUs (AMD EPYC).", "search for a cluster's structures on the learned potential PET-OMat-S v1.0.0 (102 atoms): 652 s on 8 vCPUs (AMD EPYC).", "r²SCAN+rVV10 points of a first look at a cluster (first steps chosen on PET-MAD-S v1.6.0, corrected to them), in the DFT code, 3 runs (102 atoms): 74 to 149 s each on 8 vCPUs (AMD EPYC, Intel Xeon).", "r²SCAN+rVV10 points of a first look at a cluster (first steps chosen on PET-OMat-S v1.0.0, corrected to them), in the DFT code, 9 runs (102 atoms): 70 to 318 s each on 8 vCPUs (AMD EPYC, AMD EPYC 9755, Intel Xeon).", "r²SCAN+rVV10 points of a first look at a cluster, in the DFT code, 4 runs (102 atoms): 54 to 91 s each on 8 vCPUs (AMD EPYC, AMD EPYC 9755).", "r²SCAN+rVV10 points that relax a cluster (first steps chosen on PET-OMat-S v1.0.0, corrected to them), in the DFT code, 9 runs (102 atoms): 85 to 493 s each on 8 vCPUs (AMD EPYC, AMD EPYC 9755, Intel Xeon).", "r²SCAN+rVV10 points that relax a cluster, in the DFT code (102 atoms): 76 s on 8 vCPUs (Intel Xeon).", "r²SCAN+rVV10 points that relax a cluster, with the search for lower states, in the DFT code (102 atoms): 424 s on 16 vCPUs (Intel Xeon).", "r²SCAN+rVV10 points that relax a cluster, with the search for lower states (first steps chosen on PET-OMat-S v1.0.0, corrected to them), in the DFT code (102 atoms): 939 s on 16 vCPUs (Intel Xeon).", "PBEsol points that relax a cluster, with the search for lower states, in the DFT code (102 atoms): 161 s on 16 vCPUs (AMD EPYC).", "rev-vdW-DF2 points that relax a cluster, with the search for lower states, in the DFT code (102 atoms): 139 s on 16 vCPUs (AMD EPYC).", "r²SCAN+rVV10 single points of a cluster lifted off its slab, with the search for lower states, in the DFT code (3 atoms): 69 s on 8 vCPUs (AMD EPYC 9755)."]}